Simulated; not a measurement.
{"series": "Local modes of C_N–v_N(+1) across hosts", "what_changes": "the host", "about": "These values are gathered from the members' own records, and the series may have further members that aren't given here. A pair of members is compared in the methods that have both. The methods disagree on it if two put it in opposite orders, each by more than any stated margin, and it's otherwise too close to tell if one is within that margin. Signs are counted likewise. A percentage is null where the mean size is within the margin. Agreement between methods doesn't show that they're right.", "quantities": [{"quantity": "the harmonic wavenumber of the highest local vibrational mode of the defect's light atoms and their neighbours, in cm⁻¹", "methods_and_checks": ["Plane-wave PAW DFT in VASP, by finite displacements, in cells of 64 to 224 sites. Each method relaxes the defect itself, on one fixed lattice. A mode counts as local only outside the host's phonon bands, so a defect with none may still vibrate faster than one whose mode lies in a gap between them. Another method's value is for the mode that is highest in r²SCAN, though it may not be that method's own highest. It's r²SCAN's value times their ratio, which may be from a smaller cell or fewer k-points. A small v is a vacancy. For modes of heavier atoms, r²SCAN passed a check against 45 measured lines in semiconductors, with none in an oxide. It found no mode for one. Its harmonic values of the rest were 2.0% off on average and 9% at worst, and its changes between defects in one host were 8% off, with the right sign in 269 of the 270 that were over 3%. HSE06 was about 2% off, and PBEsol and RPBE 3 to 4% too low."], "members": [{"member": "cubic BN", "note": "In r²SCAN it lies 3% above the host's phonon bands, but so near them that the longest longitudinal optical waves, which the cell lacks, may reach it. The light atom with the largest share is C (42%), which is nearest to B at 1.49 Å and B at 1.55 Å.", "r²SCAN": 1351.0, "HSE06": 1364.0, "PBEsol": 1331.0, "RPBE": 1343.0}, {"member": "wurtzite AlN", "note": "In r²SCAN it lies 2% above the host's phonon bands, but so near them that the longest longitudinal optical waves, which the cell lacks, may reach it. The light atom with the largest share is C (70%), which is nearest to Al at 1.85 Å and Al at 1.90 Å.", "r²SCAN": 920.0, "HSE06": 922.0, "PBEsol": 891.0, "RPBE": 893.0}], "agreement": {"margin": 10.0, "all methods": {"on_each_member's_sign": {"agree": 2, "disagree": 0}, "on_each_pair's_order": {"agree": 1, "disagree": 0}}, "HSE06 against r²SCAN": {"on_each_member's_sign": {"agree": 2, "disagree": 0}, "on_each_pair's_order": {"agree": 1, "disagree": 0}, "mean_difference": 7.5, "mean_absolute_difference_as_percent_of_the_mean_size": 0.7, "mean_absolute_difference_in_changes_between_members_as_percent_of_their_mean_size": 2.6}, "PBEsol against r²SCAN": {"on_each_member's_sign": {"agree": 2, "disagree": 0}, "on_each_pair's_order": {"agree": 1, "disagree": 0}, "mean_difference": -24.5, "mean_absolute_difference_as_percent_of_the_mean_size": 2.2, "mean_absolute_difference_in_changes_between_members_as_percent_of_their_mean_size": 2.1}, "RPBE against r²SCAN": {"on_each_member's_sign": {"agree": 2, "disagree": 0}, "on_each_pair's_order": {"agree": 1, "disagree": 0}, "mean_difference": -17.5, "mean_absolute_difference_as_percent_of_the_mean_size": 1.5, "mean_absolute_difference_in_changes_between_members_as_percent_of_their_mean_size": 4.4}}}]}